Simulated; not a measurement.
{"series": "Single impacts of Ar at 15 eV on bare faces of the class: group IV, along the normal, aimed at a point 0.1 Å from the highest atom of the first element in the host's formula", "what_changes": "the material or face, and with it the cell", "about": "These values are gathered from the members' own records, and the series may have further members that aren't given here. A pair of members is compared in the methods that have both. The methods disagree on it if two put it in opposite orders, each by more than any stated margin, and it's otherwise too close to tell if one is within that margin. Signs are counted likewise. A percentage is null where the mean size is within the margin. Agreement between methods doesn't show that they're right.", "quantities": [{"quantity": "the share of its energy that the projectile takes away, in %", "methods_and_checks": ["Each value is from one trajectory of a neutral atom into a slab at rest, by Born–Oppenheimer dynamics in VASP in the functional that is named. It hasn't been checked against measurements. The periodic cells are small, which can change what leaves and the damage. Such cells were tested against much larger ones with Ar, on a learned potential. Where either cell lost an atom off its top, both lost as many in about 70%. The counts of broken bonds differed by 28% of their mean. Bonds are judged by distance."], "members": [{"member": "bare Ge(100), with buckled dimers (p(2×2))", "note": "In r²SCAN: The Ar is reflected, and keeps 0.96 eV (6.4% of its energy). Nothing else leaves within 543 fs. Once relaxed, atoms of the slab that have moved by over 1 Å: 2 Ge (the deepest began 4.6 Å beneath the host's top), of which 1 took a like atom's place. The furthest move is 4.54 Å. Bonds between its remaining atoms that are broken: 5 Ge–Ge. New ones: 11 Ge–Ge (2.44 to 2.90 Å). Its own record lists a doubt.", "r²SCAN": 6.4}, {"member": "bare Si(100), with buckled dimers (p(2×2))", "note": "In r²SCAN: The Ar is reflected, and keeps 0.79 eV (5.3% of its energy). Nothing else leaves within 517 fs. Its own record lists a doubt.", "r²SCAN": 5.3}, {"member": "bare Si₀.₅Ge₀.₅(100), with buckled dimers (p(2×2))", "note": "In r²SCAN: The Ar is reflected, and keeps 1.98 eV (13.2% of its energy). Nothing else leaves within 508 fs. Once relaxed, atoms of the slab that have moved by over 1 Å: 1 Ge and 1 Si (the deepest began 1.7 Å beneath the host's top). The furthest move is 2.03 Å. Bonds between its remaining atoms that are broken: 2 Ge–Si and 1 Ge–Ge. New ones: 2 Ge–Si, 1 Si–Si and 1 Ge–Ge (2.39 to 2.81 Å). Its own record lists a doubt.", "r²SCAN": 13.2}]}, {"quantity": "the projectile's greatest depth beneath the host's highest atom, in Å", "methods_and_checks": ["Each value is from one trajectory of a neutral atom into a slab at rest, by Born–Oppenheimer dynamics in VASP in the functional that is named. It hasn't been checked against measurements."], "members": [{"member": "bare Ge(100), with buckled dimers (p(2×2))", "note": "Its own record lists a doubt.", "r²SCAN": -1.39}, {"member": "bare Si(100), with buckled dimers (p(2×2))", "note": "Its own record lists a doubt.", "r²SCAN": -0.37}, {"member": "bare Si₀.₅Ge₀.₅(100), with buckled dimers (p(2×2))", "note": "Its own record lists a doubt.", "r²SCAN": -0.28}]}, {"quantity": "the greatest kinetic energy of any of the slab's atoms, in eV", "methods_and_checks": ["Each value is from one trajectory of a neutral atom into a slab at rest, by Born–Oppenheimer dynamics in VASP in the functional that is named. It hasn't been checked against measurements."], "members": [{"member": "bare Ge(100), with buckled dimers (p(2×2))", "note": "Its own record lists a doubt.", "r²SCAN": 11.45}, {"member": "bare Si(100), with buckled dimers (p(2×2))", "note": "Its own record lists a doubt.", "r²SCAN": 10.1}, {"member": "bare Si₀.₅Ge₀.₅(100), with buckled dimers (p(2×2))", "note": "Its own record lists a doubt.", "r²SCAN": 8.85}]}, {"quantity": "the potential energy at the step with the greatest force on the projectile, in eV", "methods_and_checks": ["Single points in VASP on structures from one r²SCAN trajectory for each member, counted from the slab at rest and the projectile far away. All the methods share those structures, and what an impact leaves is partly chance, so their agreement doesn't make a jump between members a trend. No such energy has been checked against a measurement."], "members": [{"member": "bare Ge(100), with buckled dimers (p(2×2))", "note": "Its own record lists a doubt.", "r²SCAN": 9.46, "r²SCAN+rVV10": 9.3, "PBEsol": 8.87, "RPBE": 9.88}, {"member": "bare Si(100), with buckled dimers (p(2×2))", "note": "Its own record lists a doubt.", "r²SCAN": 5.77, "r²SCAN+rVV10": 5.64, "PBEsol": 5.33, "RPBE": 6.21}, {"member": "bare Si₀.₅Ge₀.₅(100), with buckled dimers (p(2×2))", "note": "Its own record lists a doubt.", "r²SCAN": 8.0, "r²SCAN+rVV10": 7.86, "PBEsol": 7.57, "RPBE": 8.52}], "agreement": {"margin": 0.2, "all methods": {"on_each_member's_sign": {"agree": 3, "disagree": 0}, "on_each_pair's_order": {"agree": 3, "disagree": 0}}, "r²SCAN+rVV10 against r²SCAN": {"on_each_member's_sign": {"agree": 3, "disagree": 0}, "on_each_pair's_order": {"agree": 3, "disagree": 0}, "mean_difference": -0.143, "mean_absolute_difference_as_percent_of_the_mean_size": 1.9, "mean_absolute_difference_in_changes_between_members_as_percent_of_their_mean_size": 0.8}, "PBEsol against r²SCAN": {"on_each_member's_sign": {"agree": 3, "disagree": 0}, "on_each_pair's_order": {"agree": 3, "disagree": 0}, "mean_difference": -0.487, "mean_absolute_difference_as_percent_of_the_mean_size": 6.3, "mean_absolute_difference_in_changes_between_members_as_percent_of_their_mean_size": 4.3}, "RPBE against r²SCAN": {"on_each_member's_sign": {"agree": 3, "disagree": 0}, "on_each_pair's_order": {"agree": 3, "disagree": 0}, "mean_difference": 0.46, "mean_absolute_difference_as_percent_of_the_mean_size": 5.9, "mean_absolute_difference_in_changes_between_members_as_percent_of_their_mean_size": 2.7}}}, {"quantity": "the lasting energy of the relaxed slab and of all that left it, in eV", "methods_and_checks": ["Single points in VASP on structures from one r²SCAN trajectory for each member, counted from the slab at rest and the projectile far away. All the methods share those structures, and what an impact leaves is partly chance, so their agreement doesn't make a jump between members a trend. No such energy has been checked against a measurement. The periodic cells are small, which can change what leaves and the damage. Such cells were tested against much larger ones with Ar, on a learned potential. Where either cell lost an atom off its top, both lost as many in about 70%. The counts of broken bonds differed by 28% of their mean. Bonds are judged by distance."], "members": [{"member": "bare Ge(100), with buckled dimers (p(2×2))", "note": "One k-point couples the damage to its periodic images, so each method's value includes +1.11 eV, by which a shifted 2×2 mesh changes r²SCAN's on the same structures. Its own record lists a doubt.", "r²SCAN": 5.32, "r²SCAN+rVV10": 5.23, "PBEsol": 4.29, "RPBE": 4.75}, {"member": "bare Si(100), with buckled dimers (p(2×2))", "note": "It's left out, since the impact seems to leave a free electron, whose energy the k-points would overstate. Its own record lists a doubt."}, {"member": "bare Si₀.₅Ge₀.₅(100), with buckled dimers (p(2×2))", "note": "One k-point couples the damage to its periodic images, so each method's value includes +0.55 eV, by which a shifted 2×2 mesh changes r²SCAN's on the same structures. Its own record lists a doubt.", "r²SCAN": 2.09, "r²SCAN+rVV10": 2.02, "PBEsol": 1.63, "RPBE": 2.16}], "agreement": {"margin": 0.3, "all methods": {"on_each_member's_sign": {"agree": 2, "disagree": 0}, "on_each_pair's_order": {"agree": 1, "disagree": 0}}, "r²SCAN+rVV10 against r²SCAN": {"on_each_member's_sign": {"agree": 2, "disagree": 0}, "on_each_pair's_order": {"agree": 1, "disagree": 0}, "mean_difference": -0.08, "mean_absolute_difference_as_percent_of_the_mean_size": 2.2, "mean_absolute_difference_in_changes_between_members_as_percent_of_their_mean_size": 0.6}, "PBEsol against r²SCAN": {"on_each_member's_sign": {"agree": 2, "disagree": 0}, "on_each_pair's_order": {"agree": 1, "disagree": 0}, "mean_difference": -0.745, "mean_absolute_difference_as_percent_of_the_mean_size": 20.1, "mean_absolute_difference_in_changes_between_members_as_percent_of_their_mean_size": 17.6}, "RPBE against r²SCAN": {"on_each_member's_sign": {"agree": 2, "disagree": 0}, "on_each_pair's_order": {"agree": 1, "disagree": 0}, "mean_difference": -0.25, "mean_absolute_difference_as_percent_of_the_mean_size": 8.6, "mean_absolute_difference_in_changes_between_members_as_percent_of_their_mean_size": 19.8}}}]}